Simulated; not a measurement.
{"formula": "Ge3O4", "space_group": "P4_2/mbc", "property": "dielectric response", "method": {"name": "r²SCAN perturbation theory, at 0 K", "program": "dft", "known_error": "In our tests against measurements, in r²SCAN, electronic permittivities of main-group and closed-shell compounds were typically 4% too high (65 crystals), and static ones under 20 were 4% off (85, mostly measured at room temperature)."}, "notes": ["The indices and the reflectance, at normal incidence, hold well below the gap and above the vibrations, and the polarisability is by Clausius and Mossotti's relation. A single permittivity is a mean over directions, and the single index and the reflectance follow from the mean electronic permittivity. The principal indices are listed lowest first, and the birefringence is their spread.", "Tensors have x along a and y in the plane of a and b, and a Born tensor is that of the atom at its site's listed position, with a row for each direction of the field. An element's sites are numbered in the structure's order.", "The listed frequencies are harmonic, at Γ and transverse, with each degenerate set given once. Stability away from Γ wasn't calculated.", "The remaining notes are on the crystal's structure and ground state.", "The gap in r²SCAN is typically 20 to 30% too narrow, by our tests."], "caution": "The crystal's structure or ground state is in some doubt; see the notes after the results.", "values": {"static_permittivity": 14.5, "electronic_permittivity": 4.81, "ionic_permittivity": 9.69, "refractive_index": 2.19, "principal_refractive_indices": [2.177, 2.177, 2.222], "birefringence": 0.045, "reflectance_below_the_gap": 0.14, "electronic_polarisability_Å3_per_formula_unit": 12.2, "static_permittivity_tensor": [[15.7, 0, 0], [0, 15.7, 0], [0, 0, 12.1]], "electronic_permittivity_tensor": [[4.74, 0, 0], [0, 4.74, 0], [0, 0, 4.94]], "born_charges_e": [{"site": "Ge1", "mean": 4.06, "tensor": [[3.92, -0.28, 0], [-0.28, 3.92, 0], [0, 0, 4.33]]}, {"site": "Ge2", "mean": 2.78, "tensor": [[2.87, -0.45, 0], [-0.46, 2.82, 0], [0, 0, 2.64]]}, {"site": "O1", "mean": -2.38, "tensor": [[-2.18, -0.18, 0.78], [-0.18, -2.18, -0.78], [1.08, -1.08, -2.79]]}, {"site": "O2", "mean": -2.42, "tensor": [[-3.47, -0.22, 0], [-0.54, -1.78, 0], [0, 0, -2.02]]}], "infrared_active_frequencies_cm-1": [111, 132, 141, 169, 220, 243, 263, 332, 393, 408, 429, 450, 513, 527, 597, 622], "permittivity_that_each_adds": [1.19, 0.53, 0.25, 0.48, 0.08, 0.26, 2.19, 0.13, 0.19, 1.71, 0.11, 1.84, 0.03, 0.58, 0.0, 0.13], "other_optical_frequencies_cm-1": [78, 88, 99, 128, 137, 139, 139, 153, 158, 172, 183, 215, 220, 229, 237, 239, 246, 274, 288, 291, 340, 376, 402, 405, 409, 417, 419, 431, 434, 457, 460, 474, 504, 527, 561, 564, 588, 611, 634, 648, 649, 691, 696, 704], "highest_polar_longitudinal_frequency_cm-1": 680}, "structure": {"cell": {"a": 8.042, "c": 5.641}, "sites": [["Ge", "4d", 0, 0.5, 0.25], ["Ge", "8h", 0.148, 0.1674, 0], ["O", "8g", 0.3317, 0.8317, 0.25], ["O", "8h", 0.1023, 0.6203, 0]], "relaxed_in": "r²SCAN", "starting_structure": "a guess, made by putting other elements into another crystal's structure, and relaxing or resizing it with learned potentials"}, "ground_state": {"method": "r²SCAN", "program": "dft", "energy_above_hull_meV_per_atom": 100, "magnetic_order": "none"}, "notes_on_the_results": {"notes": ["Of the 9.69 that the ions add to the mean permittivity, 2.19 comes from the vibration at 263 cm⁻¹ (kinetic energy 66% Ge and 34% O), 1.84 from that at 450 cm⁻¹ (81% O and 19% Ge) and 1.71 from that at 408 cm⁻¹ (52% O and 48% Ge). The lowest vibration that adds 0.1 or more is at 111 cm⁻¹ (84% Ge and 16% O), and adds 1.19. The polar vibrations' mean frequency, weighted by what each adds and taken over inverse squares, is 210 cm⁻¹.", "The lowest optical vibration's kinetic energy is 87% Ge and 13% O, and the highest one's 95% O.", "The structure's symmetry forbids piezoelectricity.", "The remaining notes are on the crystal's structure and ground state.", "The crystal's relaxation began in space group Pbam with 28 atoms in the primitive cell, and ended within 0.03 Å of the higher symmetry of space group P4_2/mbc.", "Learned potentials relaxed some other structures of this formula and put them higher, and DFT didn't calculate them, so one may still be lower."]}, "run_times": {"this_property": ["r²SCAN DFPT Γ-point phonons, permittivity and Born charges with their ground state (28 atoms, 48 k-points, further k-points of its own for the field's response): 97 s on 16 vCPUs (AMD EPYC)."]}}